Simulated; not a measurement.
{"material": "amorphous Si₅₈La₄₂ oxide", "family": "silicate, aluminate and oxynitride glasses", "design": {"Al": 0, "Mg": 0, "Sr": 0, "La": 42, "Y": 0, "Sc": 0, "Ta": 0, "Ti": 0, "nitrogen": 0}, "nominal_atomic_percent": {"Si": 20.79, "La": 15.05, "O": 64.16}, "method": "One small cell of this glass, which a learned potential quenched from the melt. r²SCAN in the DFT code relaxed the atoms without spin, in a cell whose volume the potential had set, and HSE06 was run on the result. A gap lies between a cell's highest filled and lowest empty levels at Γ, so tail and defect states count. The formation energy is from the elements' crystals and O₂ and N₂ molecules, with no correction. The quench is many orders of magnitude faster than any real melt's, and the glass has no hydrogen or pores, so a deposited film may be denser or lighter. This composition may crystallise or unmix when it is really melted.", "check_against_measurements": "None of these values has been checked against measurements.", "atoms_in_the_cell": {"La": 12, "O": 52, "Si": 17}, "shows_crystalline_order": false, "formation_energy_ev_per_atom": -3.281, "r2scan_gap_ev": 4.642, "hse06_gap_ev": 5.878, "relaxation": {"converged": true, "steps": 9, "energy_change_ev": -0.145, "largest_force_left_ev_per_angstrom": 0.038}, "structure_from_the_learned_potential": {"cubic_cell_side_angstrom": 10.628, "positions_angstrom": {"La": [[0.819, 3.51, 4.203], [9.93, 8.864, 9.082], [0.756, 3.627, 10.311], [7.191, 3.624, 1.541], [1.418, 7.245, 1.913], [4.526, 1.698, 10.085], [3.124, 9.299, 8.044], [4.315, 2.534, 5.972], [1.107, 10.467, 4.51], [5.791, 7.059, 10.53], [5.925, 6.666, 5.924], [8.239, 8.109, 2.854]], "O": [[2.067, 5.815, 0.189], [0.142, 5.329, 6.231], [4.582, 3.134, 1.588], [8.017, 9.524, 7.434], [5.16, 3.174, 8.289], [4.011, 6.848, 4.32], [2.358, 6.73, 6.339], [4.624, 9.335, 3.779], [4.004, 7.613, 1.712], [5.581, 10.466, 8.698], [2.862, 10.35, 10.144], [8.201, 7.288, 9.598], [7.795, 3.808, 8.451], [1.983, 2.132, 8.557], [9.588, 7.694, 6.615], [6.174, 7.18, 3.19], [0.037, 1.422, 3.039], [1.8, 5.295, 8.409], [0.898, 1.78, 6.017], [1.341, 7.821, 9.096], [9.898, 7.655, 0.883], [9.546, 9.894, 5.074], [8.191, 3.851, 3.611], [6.003, 5.795, 8.046], [2.98, 1.219, 1.474], [6.796, 9.144, 1.045], [3.15, 10.52, 5.828], [0.692, 10.476, 7.833], [9.851, 6.816, 4.071], [0.521, 0.853, 0.446], [8.818, 0.073, 1.592], [6.145, 4.072, 5.415], [5.543, 0.659, 5.398], [2.476, 4.102, 6.084], [8.032, 10.452, 9.723], [6.535, 1.262, 0.675], [3.07, 2.474, 3.861], [10.029, 2.294, 8.183], [9.834, 5.217, 10.365], [3.779, 7.165, 9.165], [6.085, 4.594, 10.313], [1.792, 8.242, 4.217], [1.821, 3.503, 1.851], [1.758, 5.688, 3.842], [1.561, 9.602, 1.869], [7.488, 8.285, 5.166], [7.525, 1.39, 7.685], [4.881, 8.749, 6.386], [8.645, 3.041, 6.04], [9.361, 2.629, 1.008], [7.803, 6.108, 1.282], [8.229, 5.563, 5.698]], "Si": [[6.241, 4.345, 8.705], [0.81, 1.48, 7.624], [7.739, 4.06, 5.124], [4.637, 9.97, 5.314], [9.657, 6.382, 5.595], [2.42, 6.865, 4.7], [1.703, 5.288, 6.801], [4.71, 7.816, 3.131], [3.181, 2.688, 2.249], [9.979, 1.272, 1.588], [8.649, 8.975, 6.004], [8.955, 6.47, 0.174], [8.53, 2.64, 7.604], [7.127, 10.609, 8.321], [2.301, 6.539, 9.413], [7.444, 10.558, 0.653], [1.974, 0.097, 0.818]]}}, "structure_relaxed_by_dft": {"cubic_cell_side_angstrom": 10.628, "positions_angstrom": {"La": [[0.849, 3.467, 4.241], [9.881, 8.811, 9.007], [0.746, 3.612, 10.305], [7.364, 3.678, 1.497], [1.359, 7.235, 1.98], [4.553, 1.68, 10.196], [3.091, 9.312, 8.094], [4.386, 2.493, 5.991], [1.076, 10.414, 4.556], [5.753, 7.076, 0.114], [5.904, 6.632, 5.999], [8.215, 8.224, 2.795]], "O": [[1.976, 5.84, 0.2], [0.186, 5.428, 6.198], [4.554, 3.116, 1.581], [7.913, 9.514, 7.346], [5.171, 3.118, 8.359], [4.115, 6.843, 4.297], [2.519, 6.659, 6.346], [4.606, 9.359, 3.829], [3.802, 7.72, 1.746], [5.569, 10.509, 8.699], [2.874, 10.317, 10.22], [8.154, 7.24, 9.574], [7.782, 3.789, 8.485], [1.946, 2.106, 8.565], [9.528, 7.737, 6.552], [6.107, 7.313, 2.808], [0.063, 1.376, 3.075], [1.81, 5.284, 8.414], [0.851, 1.736, 6.017], [1.321, 7.805, 9.017], [9.896, 7.68, 0.787], [9.431, 9.865, 4.961], [8.288, 3.85, 3.618], [5.945, 5.711, 8.011], [3.016, 1.146, 1.586], [6.816, 9.243, 0.97], [3.146, 10.53, 5.883], [0.683, 10.45, 7.826], [9.868, 6.864, 4.01], [0.604, 0.89, 0.473], [8.877, 0.081, 1.525], [6.194, 4.057, 5.385], [5.571, 0.61, 5.475], [2.411, 4.029, 6.119], [8.073, 10.473, 9.628], [6.665, 1.359, 0.621], [3.087, 2.489, 3.895], [10.001, 2.254, 8.202], [9.74, 5.155, 10.427], [3.764, 7.168, 9.252], [6.104, 4.632, 10.346], [1.866, 8.219, 4.298], [1.803, 3.441, 1.859], [1.834, 5.669, 3.854], [1.473, 9.598, 1.942], [7.395, 8.247, 5.083], [7.498, 1.404, 7.605], [4.848, 8.725, 6.439], [8.696, 3.089, 6.064], [9.453, 2.637, 1.037], [7.821, 6.165, 1.317], [8.247, 5.595, 5.652]], "Si": [[6.223, 4.315, 8.749], [0.788, 1.46, 7.626], [7.79, 4.068, 5.115], [4.621, 9.951, 5.374], [9.667, 6.426, 5.533], [2.528, 6.835, 4.713], [1.735, 5.285, 6.799], [4.645, 7.899, 3.095], [3.175, 2.66, 2.281], [10.058, 1.26, 1.604], [8.545, 8.971, 5.923], [8.931, 6.478, 0.159], [8.523, 2.645, 7.612], [7.107, 0.002, 8.263], [2.279, 6.543, 9.424], [7.516, 10.623, 0.563], [1.993, 0.063, 0.899]]}}, "run_times": ["a learned potential's quench at 7 K/ps in LAMMPS, 4 melts to a run, 4 runs (399 atoms): 3,653 to 3,701 s each on 4 vCPUs (AMD EPYC).", "a learned potential's quench of 6 small cells in LAMMPS (81 atoms): 197 s on 4 vCPUs (AMD EPYC).", "r²SCAN relaxation, 6 runs (78 to 81 atoms): 54 to 77 s each on 16 vCPUs (Intel Xeon).", "r²SCAN single point, 6 runs (78 to 81 atoms): 9 to 15 s each on 16 vCPUs (Intel Xeon).", "HSE06 single point, 6 runs (78 to 81 atoms): 19 to 38 s each on 16 vCPUs (Intel Xeon)."]}